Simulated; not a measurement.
{"subject": "Diffusion of O along the Σ5 (310)[001] symmetric tilt boundary of W (bcc)", "series": ["Solutes and the host's own atoms diffusing along the Σ5 (310)[001] symmetric tilt boundary of W (bcc), in which the moving element changes", "Diffusion of O along grain boundaries of W (bcc), in which the boundary changes", "Diffusion of O along the Σ5 (310)[001] symmetric tilt boundary of metals, in which the host changes"], "method": "Plane-wave PAW r²SCAN, at a cutoff of 540 eV, with no spin–orbit coupling, zero-point energy, tunnelling or entropy. The periodic cell has 130 sites and one defect, 9.4 Å from its images. Its size is fixed, as are the atoms at its second boundary, 13.3 Å away. The perfect crystal's cell has 128 sites, and meshes that are about as dense. A learned potential proposed the defect's forms and the hops between them, some of several atoms at once, within about 4.5 Å of the boundary. An optimiser of ours then relaxed on r²SCAN's forces the forms that might be lowest, and the forms and saddles of the lowest routes, aiming at 0.03 eV/Å, on 5 k-points and with a Gaussian smearing of 0.25 eV. Those runs had no spin. Hops in which atoms pass from site to site in a ring round the cell were left out. Each relaxed hop was traced from end to end, in steps that move no atom by more than about 1 Å, so a short one may have no points but its ends and its top. No frequencies were calculated. Each energy is a single point on 26 k-points, with a search for lower electronic states, extrapolated from a smearing of 0.15 eV. There the program solves a few k-points and interpolates to the rest, and the search's trials take a coarser mesh. The other methods are such single points on r²SCAN's deciding structures, on 26 k-points, scaled to their own volume of W: PBEsol (510 eV, lengths × 0.9952) and RPBE (510 eV, lengths × 1.0091). Lengths, charges and moments are r²SCAN's. A route is a chain of hops that carries O on without end, at least partly along the named direction, and its migration barrier is its highest point over that defect's lowest form. Each activation energy counts from the lowest state in its own cell, so where the boundary binds the mover it can have a higher one than the crystal and still carry more. An activation energy adds the cost of forming that defect from the lowest state of O in the same cell, with the host's atoms taken from or given to the perfect crystal. O was made to travel only as an interstitial.", "known_errors": "In random cases without a gap, a second search, twice as hard and on another potential, changed the easiest direction's value by 0.03 eV on average (2% of the mean value), and by over 0.1 eV in 4 of 32, and the other direction's by 0.02 eV on average (1% of the mean value), and by over 0.1 eV in 3 of 32. In tests, mostly of metals' grain boundaries, a new search in a cell of about twice the area changed the easiest direction's value by 0.15 eV on average (8% of the mean value), and by over 0.1 eV in 7 of 12, and the other direction's by 0.13 eV on average (6% of the mean value), and by over 0.1 eV in 3 of 11. One ordered boundary or interface at 0 K isn't a real one, which is more disordered and has many routes.", "lab_check": "This sort missed its lab check, of activation energies in metals. Differences between guests in one metal were off by 0.41 eV, or 148% of their measured size. Differences between metals' self-diffusion were off by 0.50 eV, or 54% of their measured size. Most guests' measurements are of the triple product, which includes segregation, and were compared with the route's top over the guest in the perfect crystal. The median of three of our higher-energy boundaries stood for a polycrystal. Each was taken in its easiest direction, though a real polycrystal needs the harder ones too.", "clean_boundary": {"method": "r²SCAN", "crystal": "bcc", "sigma": 5, "disorientation_deg": 36.87, "energy_J_m2": 2.387, "excess_volume_A": 0.31, "work_of_separation_J_m2": 5.77, "roomiest_hole_radius_A": 2.23, "roomiest_hole_radius_in_the_bulk_A": 1.77, "repeat_in_coincidence_cells": 1, "found_by": "A search of 2,115 trials on interatomic potentials, ranked by the learned PET-MAD, varied the grains' slide, the boundary's number of atoms and its repeat, at the crystal's composition. r²SCAN relaxed the lowest candidates, and this is the lowest of those that ended soundly, or the simplest that ties with it."}, "in_the_perfect_crystal": [{"defect": "O on a site", "searched": {"PET-MAD": {"starts": 5, "forms": 1}, "r²SCAN": {"forms": 1}}, "forms": [{"form": "A", "O": {"neighbours_A": {"W": [2.05, 2.21, 2.21, 2.21, 2.21]}, "next_atom_beyond_those_A": 3.44, "Voronoi_volume_A3": 13.7, "from_the_nearest_W_site_A": 1.29, "Bader_charge_e": -1.23}, "over_the_lowest_form_eV": {"r²SCAN": 0.0}}], "lowest_form_over_the_lowest_state_of_O_here_eV": {"r²SCAN": 0.28, "PBEsol": 0.25, "RPBE": 0.18}}, {"defect": "O as an interstitial", "searched": {"PET-MAD": {"starts": 22, "forms": 2, "paths": 61}, "r²SCAN": {"forms": 1, "paths": 6, "further_tops_looked_at": 6}}, "forms": [{"form": "A", "O": {"neighbours_A": {"W": [1.95, 1.95, 1.95, 1.96]}, "next_atom_beyond_those_A": 2.91, "Voronoi_volume_A3": 10.2, "Bader_charge_e": -1.31}, "over_the_lowest_form_eV": {"r²SCAN": 0.0}}], "lowest_form_over_the_lowest_state_of_O_here_eV": {"r²SCAN": 0.0, "PBEsol": 0.0, "RPBE": 0.0}, "main_hops": [{"hop": 1, "between_forms": ["A", "A"], "atoms_that_move_A": [["O", 1.12]], "O_at_the_top": {"neighbours_A": {"W": [1.92, 1.92, 2.01, 2.27, 2.28]}, "next_atom_beyond_those_A": 2.69, "Voronoi_volume_A3": 10.0, "Bader_charge_e": -1.32}, "top_over_its_two_ends_eV": {"r²SCAN": [0.17, 0.17]}, "top_over_the_lowest_form_eV": {"r²SCAN": 0.17}}], "lowest_route_in_any_direction": {"hops_in_a_repeat": 3, "repeat_A": 2.74, "highest_hop": 1, "migration_barrier_eV": {"r²SCAN": 0.17, "PBEsol": 0.2, "RPBE": 0.21}}}], "at_the_boundary": [{"defect": "O on a site", "searched": {"PET-MAD": {"starts": 21, "forms": 6}, "r²SCAN": {"forms": 2}}, "forms": [{"form": "A", "O": {"height_A": 0.83, "neighbours_A": {"W": [2.03, 2.11, 2.13, 2.13]}, "next_atom_beyond_those_A": 3.35, "Voronoi_volume_A3": 14.8, "from_the_nearest_W_site_A": 1.32, "Bader_charge_e": -1.23}, "over_the_lowest_form_eV": {"r²SCAN": 0.0}}], "lowest_form_over_the_lowest_state_of_O_here_eV": {"r²SCAN": 0.77, "PBEsol": 0.79, "RPBE": 0.64}}, {"defect": "O as an interstitial", "searched": {"PET-MAD": {"starts": 84, "forms": 18, "paths": 231}, "r²SCAN": {"forms": 7, "paths": 12, "further_tops_looked_at": 23}}, "forms": [{"form": "A", "O": {"height_A": 0.0, "neighbours_A": {"W": [2.01, 2.02, 2.02, 2.23, 2.23]}, "next_atom_beyond_those_A": 3.27, "Voronoi_volume_A3": 11.4, "Bader_charge_e": -1.28}, "over_the_lowest_form_eV": {"r²SCAN": 0.0}}, {"form": "B", "O": {"height_A": 0.92, "neighbours_A": {"W": [1.95, 1.97, 2.06, 2.07]}, "next_atom_beyond_those_A": 2.83, "Voronoi_volume_A3": 12.3, "Bader_charge_e": -1.28}, "over_the_lowest_form_eV": {"r²SCAN": 0.15}}, {"form": "C", "O": {"height_A": 0.0, "neighbours_A": {"W": [2.07, 2.08, 2.21, 2.21, 2.57, 2.58]}, "next_atom_beyond_those_A": 3.04, "Voronoi_volume_A3": 11.7, "Bader_charge_e": -1.27}, "over_the_lowest_form_eV": {"r²SCAN": 0.17}}, {"form": "D", "O": {"height_A": 0.47, "neighbours_A": {"W": [2.03, 2.06, 2.16, 2.17, 2.24]}, "next_atom_beyond_those_A": 2.97, "Voronoi_volume_A3": 11.2, "Bader_charge_e": -1.29}, "over_the_lowest_form_eV": {"r²SCAN": 0.35}}, {"form": "E", "O": {"height_A": 0.31, "neighbours_A": {"W": [2.0, 2.06, 2.1, 2.25, 2.3]}, "next_atom_beyond_those_A": 2.91, "Voronoi_volume_A3": 11.8, "Bader_charge_e": -1.28}, "over_the_lowest_form_eV": {"r²SCAN": 0.6}}], "lowest_form_over_the_lowest_state_of_O_here_eV": {"r²SCAN": 0.0, "PBEsol": 0.0, "RPBE": 0.0}, "main_hops": [{"hop": 1, "between_forms": ["D", "C"], "atoms_that_move_A": [["O", 1.06]], "O_at_the_top": {"height_A": 0.18, "neighbours_A": {"W": [2.06, 2.16, 2.24, 2.33, 2.49, 2.51, 2.63]}, "next_atom_beyond_those_A": 3.14, "Voronoi_volume_A3": 11.5, "Bader_charge_e": -1.27}, "top_over_its_two_ends_eV": {"r²SCAN": [0.15, 0.32]}, "top_over_the_lowest_form_eV": {"r²SCAN": 0.49}}, {"hop": 2, "between_forms": ["B", "D"], "atoms_that_move_A": [["O", 1.46]], "O_at_the_top": {"height_A": 0.47, "neighbours_A": {"W": [1.95, 1.97, 2.1, 2.14]}, "next_atom_beyond_those_A": 2.84, "Voronoi_volume_A3": 12.4, "Bader_charge_e": -1.27}, "top_over_its_two_ends_eV": {"r²SCAN": [0.38, 0.18]}, "top_over_the_lowest_form_eV": {"r²SCAN": 0.53}}, {"hop": 3, "between_forms": ["C", "E"], "atoms_that_move_A": [["O", 1.43]], "O_at_the_top": {"height_A": 0.31, "neighbours_A": {"W": [2.0, 2.07, 2.1, 2.25, 2.3]}, "next_atom_beyond_those_A": 2.91, "Voronoi_volume_A3": 11.8, "Bader_charge_e": -1.28}, "top": "Its higher end, as no barrier was found between the two.", "top_over_its_two_ends_eV": {"r²SCAN": [0.43, 0.0]}, "top_over_the_lowest_form_eV": {"r²SCAN": 0.6}}, {"hop": 4, "between_forms": ["B", "C"], "atoms_that_move_A": [["O", 1.64]], "O_at_the_top": {"height_A": 0.68, "neighbours_A": {"W": [1.94, 1.97, 2.05]}, "next_atom_beyond_those_A": 2.55, "Voronoi_volume_A3": 12.3, "Bader_charge_e": -1.24}, "top_over_its_two_ends_eV": {"r²SCAN": [0.76, 0.74]}, "top_over_the_lowest_form_eV": {"r²SCAN": 0.91}}, {"hop": 5, "between_forms": ["D", "A"], "atoms_that_move_A": [["O", 1.66]], "O_at_the_top": {"height_A": 0.57, "neighbours_A": {"W": [1.98, 2.01, 2.08, 2.29, 2.55]}, "next_atom_beyond_those_A": 2.96, "Voronoi_volume_A3": 11.8, "Bader_charge_e": -1.25}, "top_over_its_two_ends_eV": {"r²SCAN": [0.62, 0.97]}, "top_over_the_lowest_form_eV": {"r²SCAN": 0.97}}, {"hop": 6, "between_forms": ["E", "A"], "atoms_that_move_A": [["O", 2.12]], "O_at_the_top": {"height_A": 0.19, "neighbours_A": {"W": [1.95, 1.96, 1.97]}, "next_atom_beyond_those_A": 2.54, "Voronoi_volume_A3": 11.8, "Bader_charge_e": -1.27}, "top_over_its_two_ends_eV": {"r²SCAN": [0.88, 1.48]}, "top_over_the_lowest_form_eV": {"r²SCAN": 1.48}}], "lowest_route_along_[001]": {"hops_in_a_repeat": 3, "repeat_A": {"[001]": 3.17, "[1-30]": 0.0}, "highest_hop": 4, "migration_barrier_eV": {"r²SCAN": 0.91, "PBEsol": 0.9, "RPBE": 0.79}}, "lowest_route_along_[1-30]": {"hops_in_a_repeat": 4, "repeat_A": {"[001]": 1.58, "[1-30]": 5.01}, "highest_hop": 6, "migration_barrier_eV": {"r²SCAN": 1.48, "PBEsol": 1.45, "RPBE": 1.31}}}], "result": {"in the perfect crystal": {"carried_in_r²SCAN_by": "O as an interstitial", "activation_energy_eV": {"r²SCAN": 0.17, "PBEsol": 0.2, "RPBE": 0.21}}, "along [001]": {"carried_in_r²SCAN_by": "O as an interstitial", "activation_energy_eV": {"r²SCAN": 0.91, "PBEsol": 0.9, "RPBE": 0.79}}, "along [1-30]": {"carried_in_r²SCAN_by": "O as an interstitial", "activation_energy_eV": {"r²SCAN": 1.48, "PBEsol": 1.45, "RPBE": 1.31}}, "segregation_energy_eV_negative_if_bound": {"r²SCAN": -2.74, "PBEsol": -2.66, "RPBE": -2.52}, "easiest_top_over_the_lowest_state_in_the_perfect_crystal_eV": {"r²SCAN": -1.83, "PBEsol": -1.76, "RPBE": -1.72}, "easiest_direction_less_the_perfect_crystal_eV": {"r²SCAN": 0.75, "PBEsol": 0.7, "RPBE": 0.59}, "agreement": "The methods agree on the sign. In r²SCAN, PBEsol and RPBE the activation energy is higher along the boundary. They span 0.16 eV, or 21% of the largest.", "with_the_segregation_energy_counted": {"about": "That difference plus the segregation energy is the change in the activation energy of the flux of O, while it's dilute and in equilibrium with the perfect crystal. A strongly bound one soon fills its sites, and then gains less.", "easiest_direction_less_the_perfect_crystal_eV": {"r²SCAN": -1.99, "PBEsol": -1.96, "RPBE": -1.93}, "agreement": "The methods agree on the sign. In r²SCAN, PBEsol and RPBE that flux has a lower activation energy along the boundary. They span 0.06 eV, or 3% of the largest."}, "log10_rates": {"about": "The common logarithm of (kT/h) exp(−E/kT), per second, with that activation energy as E. The prefactor is assumed, and entropies and correlation are left out, so it may be off by a few powers of ten.", "at_100_C": {"easiest direction": {"r²SCAN": 0.6, "PBEsol": 0.7, "RPBE": 2.2, "spread": 1.6}, "perfect crystal": {"r²SCAN": 10.6, "PBEsol": 10.2, "RPBE": 10.1, "spread": 0.5}}, "at_400_C": {"easiest direction": {"r²SCAN": 6.3, "PBEsol": 6.4, "RPBE": 7.2, "spread": 0.9}, "perfect crystal": {"r²SCAN": 11.9, "PBEsol": 11.6, "RPBE": 11.6, "spread": 0.3}}}}, "structures": {"of": "O as an interstitial, at the boundary, relaxed in r²SCAN", "cell_A": [[7.9225, 5.0106, 0.0], [-7.9225, 5.0106, 0.0], [0.0, 0.0, 26.6772]], "boundary_at_z_A": 13.34, "symbols": "W W W W W W W W W W W W W W W W W W W W W W W W W W W W W W W W W W W W W W W W W W W W W W W W W W W W W W W W W W W W W W W W W W W W W W W W W W W W W W W W W W W W W W W W W W W W W W W W W W W W W W W W W W W W W W W W W W W W W W W W W W W W W W W W W W O", "lowest_form_A": [[-1.58, 9.49, 0.0], [-1.21, 6.52, 1.23], [-1.96, 6.52, 25.45], [1.58, 9.49, 0.0], [1.96, 6.52, 1.23], [1.21, 6.52, 25.45], [3.17, 4.48, 0.0], [3.54, 1.51, 1.23], [2.8, 1.51, 25.45], [4.75, 9.49, 0.0], [5.13, 6.52, 1.23], [4.38, 6.52, 25.45], [7.92, 9.49, 0.0], [8.3, 6.52, 1.23], [7.55, 6.52, 25.45], [-2.88, 8.52, 2.14], [-2.88, 5.5, 3.16], [-1.31, 7.52, 4.16], [-2.9, 9.52, 5.15], [-2.91, 6.51, 6.15], [-1.33, 8.52, 7.16], [-4.51, 5.5, 8.15], [-2.93, 7.5, 9.14], [-1.36, 9.51, 10.18], [-1.38, 6.52, 11.2], [-2.96, 8.46, 12.08], [-3.18, 5.55, 13.35], [-3.35, 8.48, 14.73], [-1.79, 6.48, 15.51], [-1.8, 9.54, 16.56], [-3.4, 7.5, 17.56], [-1.83, 5.5, 18.52], [-1.84, 8.52, 19.52], [-3.43, 6.51, 20.53], [-0.27, 9.52, 21.53], [-1.86, 7.52, 22.51], [-3.46, 5.5, 23.52], [-3.46, 8.52, 24.54], [0.28, 8.52, 2.14], [0.29, 5.5, 3.15], [1.86, 7.52, 4.16], [0.27, 9.52, 5.15], [0.26, 6.51, 6.14], [1.84, 8.52, 7.16], [-1.35, 5.51, 8.15], [0.23, 7.5, 9.14], [1.8, 9.52, 10.15], [1.8, 6.5, 11.13], [0.3, 8.5, 12.11], [0.01, 5.52, 13.33], [-0.29, 8.52, 14.61], [1.36, 6.5, 15.49], [1.35, 9.53, 16.53], [-0.24, 7.49, 17.54], [1.34, 5.51, 18.52], [1.33, 8.52, 19.52], [-0.26, 6.51, 20.53], [2.9, 9.52, 21.53], [1.3, 7.52, 22.51], [-0.29, 5.5, 23.52], [-0.29, 8.52, 24.54], [1.87, 3.51, 2.14], [1.87, 0.49, 3.16], [3.44, 2.51, 4.16], [1.85, 4.51, 5.15], [1.84, 1.5, 6.14], [3.42, 3.5, 7.15], [0.24, 0.49, 8.16], [1.81, 2.49, 9.12], [3.4, 4.52, 10.11], [3.37, 1.46, 11.14], [1.76, 3.47, 11.94], [1.59, 0.54, 13.33], [1.38, 3.45, 14.59], [2.96, 1.46, 15.53], [2.93, 4.52, 16.57], [1.34, 2.49, 17.54], [2.93, 0.49, 18.53], [2.92, 3.5, 19.52], [1.32, 1.5, 20.53], [4.49, 4.51, 21.53], [2.89, 2.51, 22.51], [1.3, 0.49, 23.52], [1.3, 3.51, 24.54], [3.45, 8.52, 2.14], [3.46, 5.5, 3.16], [5.03, 7.52, 4.16], [3.44, 9.52, 5.15], [3.43, 6.51, 6.14], [5.01, 8.52, 7.16], [1.82, 5.51, 8.14], [3.41, 7.51, 9.14], [4.99, 9.53, 10.15], [4.98, 6.5, 11.18], [3.45, 8.52, 12.08], [3.17, 5.88, 13.34], [2.88, 8.52, 14.6], [4.54, 6.5, 15.54], [4.53, 9.52, 16.53], [2.92, 7.51, 17.54], [4.51, 5.51, 18.54], [4.5, 8.52, 19.52], [2.91, 6.51, 20.53], [6.07, 9.52, 21.52], [4.47, 7.52, 22.51], [2.88, 5.5, 23.52], [2.88, 8.52, 24.54], [6.62, 8.52, 2.14], [6.62, 5.5, 3.16], [8.2, 7.52, 4.16], [6.6, 9.52, 5.15], [6.6, 6.51, 6.14], [8.17, 8.51, 7.15], [5.0, 5.51, 8.15], [6.57, 7.49, 9.14], [8.13, 9.54, 10.12], [8.13, 6.48, 11.17], [6.63, 8.52, 12.07], [6.33, 5.52, 13.35], [6.04, 8.5, 14.57], [7.71, 6.52, 15.47], [7.7, 9.51, 16.5], [6.11, 7.5, 17.54], [7.68, 5.51, 18.52], [7.67, 8.52, 19.52], [6.08, 6.51, 20.54], [9.24, 9.52, 21.52], [7.64, 7.52, 22.51], [6.05, 5.5, 23.52], [6.05, 8.52, 24.54], [3.17, 3.87, 13.34]], "top_of_the_easiest_route_A": [[-1.58, 9.49, 0.0], [-1.21, 6.52, 1.23], [-1.96, 6.52, 25.45], [1.58, 9.49, 0.0], [1.96, 6.52, 1.23], [1.21, 6.52, 25.45], [3.17, 4.48, 0.0], [3.54, 1.51, 1.23], [2.8, 1.51, 25.45], [4.75, 9.49, 0.0], [5.13, 6.52, 1.23], [4.38, 6.52, 25.45], [7.92, 9.49, 0.0], [8.3, 6.52, 1.23], [7.55, 6.52, 25.45], [-2.87, 8.52, 2.14], [-2.85, 5.5, 3.16], [-1.26, 7.52, 4.16], [-2.85, 9.52, 5.15], [-2.84, 6.52, 6.14], [-1.25, 8.52, 7.16], [-4.42, 5.51, 8.14], [-2.83, 7.51, 9.13], [-1.24, 9.53, 10.15], [-1.25, 6.51, 11.16], [-2.77, 8.56, 12.05], [-2.92, 5.47, 13.08], [-3.55, 8.58, 14.54], [-1.89, 6.47, 15.53], [-1.92, 9.52, 16.51], [-3.5, 7.5, 17.54], [-1.92, 5.49, 18.53], [-1.91, 8.51, 19.52], [-3.5, 6.5, 20.53], [-0.32, 9.51, 21.52], [-1.91, 7.52, 22.51], [-3.48, 5.5, 23.52], [-3.48, 8.52, 24.54], [0.3, 8.52, 2.14], [0.32, 5.5, 3.16], [1.9, 7.52, 4.17], [0.32, 9.52, 5.15], [0.33, 6.51, 6.15], [1.92, 8.52, 7.16], [-1.25, 5.51, 8.15], [0.34, 7.51, 9.14], [1.93, 9.53, 10.15], [1.91, 6.52, 11.16], [0.41, 8.54, 12.12], [0.06, 5.55, 13.3], [-0.41, 8.49, 14.56], [1.27, 6.5, 15.49], [1.23, 9.49, 16.53], [-0.34, 7.48, 17.52], [1.25, 5.5, 18.52], [1.25, 8.51, 19.52], [-0.33, 6.5, 20.53], [2.85, 9.51, 21.53], [1.26, 7.52, 22.51], [-0.32, 5.5, 23.52], [-0.31, 8.52, 24.54], [1.89, 3.51, 2.14], [1.9, 0.49, 3.16], [3.49, 2.51, 4.16], [1.9, 4.51, 5.15], [1.91, 1.5, 6.14], [3.5, 3.51, 7.15], [0.33, 0.5, 8.15], [1.92, 2.51, 9.13], [3.5, 4.54, 10.15], [3.5, 1.51, 11.09], [1.98, 3.51, 12.08], [1.6, 0.58, 13.32], [1.18, 3.51, 14.56], [2.78, 1.45, 15.69], [2.84, 4.51, 16.51], [1.23, 2.5, 17.56], [2.83, 0.48, 18.55], [2.84, 3.5, 19.52], [1.25, 1.49, 20.54], [4.43, 4.5, 21.52], [2.85, 2.51, 22.51], [1.27, 0.48, 23.52], [1.28, 3.51, 24.54], [3.47, 8.52, 2.14], [3.48, 5.5, 3.16], [5.07, 7.52, 4.16], [3.49, 9.52, 5.15], [3.5, 6.52, 6.15], [5.08, 8.52, 7.16], [1.91, 5.51, 8.15], [3.51, 7.51, 9.14], [5.1, 9.51, 10.14], [5.08, 6.51, 11.17], [3.56, 8.52, 12.1], [3.19, 5.56, 13.33], [2.76, 8.5, 14.58], [4.44, 6.51, 15.5], [4.41, 9.49, 16.54], [2.83, 7.49, 17.54], [4.42, 5.5, 18.52], [4.42, 8.5, 19.52], [2.84, 6.5, 20.53], [6.02, 9.51, 21.53], [4.43, 7.52, 22.51], [2.85, 5.5, 23.52], [2.86, 8.52, 24.54], [6.64, 8.52, 2.14], [6.65, 5.5, 3.16], [8.24, 7.52, 4.17], [6.66, 9.52, 5.15], [6.67, 6.51, 6.15], [8.25, 8.52, 7.16], [5.08, 5.51, 8.15], [6.68, 7.51, 9.14], [8.26, 9.53, 10.15], [8.26, 6.5, 11.17], [6.76, 8.46, 12.09], [6.36, 5.56, 13.35], [5.97, 8.52, 14.58], [7.61, 6.49, 15.5], [7.59, 9.52, 16.51], [6.0, 7.5, 17.53], [7.59, 5.49, 18.53], [7.59, 8.52, 19.52], [6.01, 6.5, 20.53], [9.18, 9.52, 21.53], [7.6, 7.52, 22.51], [6.02, 5.5, 23.52], [6.03, 8.52, 24.54], [-4.12, 6.68, 14.02]]}, "run_times": ["search for forms and paths on the learned potential PET-MAD, 23 runs (128 to 131 atoms): 2 to 1,031 s each on 8 vCPUs (AMD EPYC, AMD EPYC 9755, Intel Xeon).", "search for forms and paths on the learned potential PET-MAD, 2 runs (130 to 131 atoms): 15 to 2,949 s each on 16 vCPUs (AMD EPYC, Intel Xeon 6975P-C).", "r²SCAN relaxations of forms, paths and saddles in the DFT code, 35 runs (130 to 131 atoms): 81 to 2,112 s each on 16 vCPUs (AMD EPYC, AMD EPYC 9755, Intel Xeon, Intel Xeon 6975P-C).", "force constants on the learned potential PET-MAD, from which DFT's optimiser starts (130 atoms): 39 s on 8 vCPUs (AMD EPYC 9755).", "r²SCAN relaxations of forms, paths and saddles in the DFT code (130 atoms): 18 s on one H100.", "r²SCAN single point, with a search for lower electronic states, in the DFT code, 16 runs (128 to 131 atoms): 40 to 60 s each on one H100.", "PBEsol stresses of the perfect crystal, for its lattice, in the DFT code (1 atoms): 4 s on 16 vCPUs (AMD EPYC).", "PBEsol single point, with a search for lower electronic states, in the DFT code, 8 runs (128 to 131 atoms): 16 to 30 s each on one H100.", "RPBE stresses of the perfect crystal, for its lattice, in the DFT code (1 atoms): 5 s on 16 vCPUs (AMD EPYC).", "RPBE single point, with a search for lower electronic states, in the DFT code, 8 runs (128 to 131 atoms): 16 to 30 s each on one H100.", "r²SCAN relaxations of forms, paths and saddles in the DFT code, 14 runs (128 to 129 atoms): 127 to 3,894 s each on 8 vCPUs (AMD EPYC, AMD EPYC 9755, Intel Xeon).", "r²SCAN single point, with a search for lower electronic states, in the DFT code (128 atoms): 533 s on 16 vCPUs (AMD EPYC).", "PBEsol single point, with a search for lower electronic states, in the DFT code (128 atoms): 125 s on 16 vCPUs (AMD EPYC).", "RPBE single point, with a search for lower electronic states, in the DFT code (128 atoms): 130 s on 16 vCPUs (AMD EPYC)."]}